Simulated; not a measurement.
{"formula": "KRa4F10", "space_group": "I4/m", "property": "orbital make-up of the electronic states", "method": {"name": "r²SCAN, with Löwdin's projections of the states", "program": "our DFT code", "known_error": "In our tests on 61 crystals, our DFT code and VASP agreed within 0.05 eV on a centre and 1 point on a share nine times in ten, but another choice of orbitals often changes a share by 10 to 60% of itself, and typically moves a centre by 0.1 eV, or by 0.3 for an early metal's d and 0.7 for a metal's p."}, "notes": ["Our DFT code projects the states on free atoms' orbitals, made orthogonal by Löwdin's method, and our own script averages over energy, so counts and shares are approximate.", "A shell's centre is the mean energy of the middle 80% of its filled states, over all its element's atoms, and its marks are the means around their 10% and 90% points. Its count includes its share of the bonds, so a formally empty shell has one too.", "What a shell has below the lowest energy that is counted, as in the 2s bands of N, O and F, is left out, so its count can be short.", "Energies are from the Fermi level, and states are counted down to −12 eV, or −17 for K 3p. A shell may have gaps between its marks, so its centre is a mean and needn't be a level. Weight in a distant band can pull a mark far out, and the centre too.", "Densities of states are of both spins, and are converged to about 5%, except beside narrow peaks and in dips. Those at the Fermi level are averaged over about 0.1 eV, so beside a steep edge they take in its tail.", "The empty d shell of K isn't projected on, though those of Ca, Sr and Ba are. So the other atoms' figures take in part of that weight, and can read up to about a fifth higher than they would beside one of those three.", "The rest of the states lies in shells that aren't named, such as most elements' outer s, or in no orbital, as between the atoms. Most metals' empty p shells aren't projected on, so their neighbours' counts and shares take in part of that weight.", "The empty d shell of Ra is projected on for the shares, and not for the counts.", "The d shell of Ra is wide enough to take in part of the neighbours' states, so its weight at the Fermi level can be too high.", "The values leave out spin–orbit coupling.", "The remaining notes are on the crystal's structure and ground state.", "Nearly all the compounds of Ra from which the hull is built are copies of like elements' compounds, so a missing competing phase is likelier than usual.", "r²SCAN can give a metal moments that are too large, or that the real one lacks, and can choose the wrong order."], "caution": "The crystal's structure or ground state is in some doubt; see the notes after the results.", "structure": {"cell": {"a": 10.05, "c": 6.359}, "sites": [["K", "2a", 0, 0, 0], ["Ra", "8h", 0.2008, 0.3984, 0], ["F", "4d", 0, 0.5, 0.25], ["F", "16i", 0.0993, 0.2057, 0.2537]], "relaxed_in": "r²SCAN", "starting_structure": "a guess, made by putting other elements into another crystal's structure, with its cell estimated from like compounds, by learned potentials and a fit to DFT's volumes"}, "values": {"filled_shells": {"K 3p": {"electrons_per_atom": 6.0, "centre_eV": -9.24, "lower_mark_eV": -9.3, "upper_mark_eV": -9.2}, "F 2p": {"electrons_per_atom": 5.8, "centre_eV": -0.7, "lower_mark_eV": -1.6, "upper_mark_eV": -0.2}}, "states_at_the_fermi_level_per_eV_per_atom": null, "mean_states_per_eV_per_atom_in_ranges_from_the_fermi_level": {"−1.5 to 0 eV": 2.59, "−0.3 to 0 eV": 2.81, "0 to 0.3 eV": 0.22, "0 to 1.5 eV": 0.044}, "shares_at_the_fermi_level_percent": {"F 2p": 91, "the rest": 8}, "states_at_the_fermi_level_per_eV_per_atom_of_its_element": null}, "ground_state": {"method": "r²SCAN", "program": "our DFT code", "energy_above_hull_meV_per_atom": 52, "magnetic_order": "ferromagnetic", "kind_of_order_is_decided_in_this_method": false}, "notes_on_the_results": {"notes": ["No value is given for the states at the Fermi level, since the states vary too steeply with energy there for an average to describe them.", "Within 1.5 eV of the Fermi level the density of states, per eV and atom and averaged over about 0.1 eV, is highest (3.91) at −0.30 eV. It stays above half of that from −1.28 to −0.08 eV. Within 1.5 eV of the Fermi level it is lowest (0.000) at the upper end of that range.", "The remaining notes are on the crystal's structure and ground state.", "The magnetic order is undecided, since a rougher run with opposed spins, which are slight within the atomic spheres, ended near or below parallel spins and wasn't followed up.", "The ground state's Fermi level lies less than 0.1 eV below a gap of about 6.8 eV, with 1 hole between them for every 15 atoms. The crystal's carriers and moments are those of holes in its anions' p bands. A functional without exact exchange spreads such holes too far, and so can a hybrid on the same symmetric structure. A real crystal would probably trap them, on single anions or in bonds between two, and not be a magnetic metal."]}, "run_times": {"this_property": ["Our DFT code, r²SCAN single point with density of states, 2 runs (15 atoms, 7×7×7 k-mesh, 12×12×12 k-mesh for the density of states, spin-polarised): 1.8 to 4.2 min each on 16 vCPUs.", "Of these, the runs added for the analysis of the shells (methods run: r²SCAN) used 68 vCPU-minutes.", "Of these, the runs added for the analysis of the Fermi level (methods run: r²SCAN) used 28 vCPU-minutes.", "A calculation may also rest on runs that weren't added for it."]}}